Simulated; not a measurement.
{"series": "Ordered monolayers: R = 12,12,12-trifluorododecyl; bare Cu₂O(111); 2.15 molecules per nm²", "what_changes": "the head", "about": "These values are gathered from the members' own records, and the series may have further members that aren't given here. A pair of members is compared in the methods that have both. The methods disagree on it if two put it in opposite orders, each by more than any stated margin, and it's otherwise too close to tell if one is within that margin. Signs are counted likewise. A percentage is null where the mean size is within the margin. Agreement between methods doesn't show that they're right.", "quantities": [{"quantity": "the energy of the equation, per molecule, in eV", "methods_and_checks": ["Plane-wave PAW DFT in VASP 6.6.1, at 0 K with no vibrations. rev-vdW-DF2 relaxed the structures, and r²SCAN+rVV10, optB88-vdW and BEEF-vdW are single points on those. These calculations missed our marks against measured monolayers, as their changes of work function are off by 69 to 87%, mostly too negative, and their energies are unchecked. A second, harder search of 55 random layers found a packing over 0.1 eV lower for 3 of them, by up to 0.3 eV (16%). It moved their changes of work function, which depend strongly on the packing, by about 0.14 eV (12%) on average, and by up to 1.6 eV."], "members": [{"member": "R–COOH → RCOO* + H*", "note": "Protons moved as it relaxed. In each cell the molecules have given none to the face, where by the equation they give 2. The values are of the relaxed structure. One of the face's Cu has moved by 1.1 Å under the layer, and the values include that change of the face.", "rev-vdW-DF2": -2.22, "r²SCAN+rVV10": -2.32, "optB88-vdW": -2.66, "BEEF-vdW": -1.98}, {"member": "R–PO(OH)₂ → RPO₃H* + H*", "note": "A proton has passed between the cell's heads, which hold 0 and 2 acidic H, so the equation gives only their average form. Protons have made water of 1 of the face's own O in each cell, which stays in the layer. One of the face's O has moved by 3.6 Å under the layer, and the values include that change of the face.", "rev-vdW-DF2": -3.09, "r²SCAN+rVV10": -3.4, "optB88-vdW": -3.56, "BEEF-vdW": -2.56}, {"member": "R–SH → RS* + H*", "note": "Protons have made water of 1 of the face's own O in each cell, which stays in the layer. One of the face's O has moved by 3.1 Å under the layer, and the values include that change of the face.", "rev-vdW-DF2": -2.88, "r²SCAN+rVV10": -3.18, "optB88-vdW": -3.25, "BEEF-vdW": -2.32}], "agreement": {"margin": 0.1, "all methods": {"on_each_member's_sign": {"agree": 3, "disagree": 0}, "on_each_pair's_order": {"agree": 3, "disagree": 0}}, "r²SCAN+rVV10 against rev-vdW-DF2": {"on_each_member's_sign": {"agree": 3, "disagree": 0}, "on_each_pair's_order": {"agree": 3, "disagree": 0}, "mean_difference": -0.237, "mean_absolute_difference_as_percent_of_the_mean_size": 8.7, "mean_absolute_difference_in_changes_between_members_as_percent_of_their_mean_size": 24.1}, "optB88-vdW against rev-vdW-DF2": {"on_each_member's_sign": {"agree": 3, "disagree": 0}, "on_each_pair's_order": {"agree": 3, "disagree": 0}, "mean_difference": -0.427, "mean_absolute_difference_as_percent_of_the_mean_size": 15.6, "mean_absolute_difference_in_changes_between_members_as_percent_of_their_mean_size": 11.5}, "BEEF-vdW against rev-vdW-DF2": {"on_each_member's_sign": {"agree": 3, "disagree": 0}, "on_each_pair's_order": {"agree": 3, "disagree": 0}, "mean_difference": 0.443, "mean_absolute_difference_as_percent_of_the_mean_size": 16.2, "mean_absolute_difference_in_changes_between_members_as_percent_of_their_mean_size": 36.8}}}, {"quantity": "the change of work function, in eV", "methods_and_checks": ["Plane-wave PAW DFT in VASP 6.6.1, at 0 K with no vibrations. rev-vdW-DF2 relaxed the structures, and r²SCAN+rVV10, optB88-vdW and BEEF-vdW are single points on those. These calculations missed our marks against measured monolayers, as their changes of work function are off by 69 to 87%, mostly too negative, and their energies are unchecked. A second, harder search of 55 random layers found a packing over 0.1 eV lower for 3 of them, by up to 0.3 eV (16%). It moved their changes of work function, which depend strongly on the packing, by about 0.14 eV (12%) on average, and by up to 1.6 eV."], "members": [{"member": "R–COOH → RCOO* + H*", "note": "Protons moved as it relaxed. In each cell the molecules have given none to the face, where by the equation they give 2. The values are of the relaxed structure. One of the face's Cu has moved by 1.1 Å under the layer, and the values include that change of the face.", "rev-vdW-DF2": -0.53, "r²SCAN+rVV10": -0.57, "optB88-vdW": -0.53, "BEEF-vdW": -0.47}, {"member": "R–PO(OH)₂ → RPO₃H* + H*", "note": "A proton has passed between the cell's heads, which hold 0 and 2 acidic H, so the equation gives only their average form. Protons have made water of 1 of the face's own O in each cell, which stays in the layer. One of the face's O has moved by 3.6 Å under the layer, and the values include that change of the face.", "rev-vdW-DF2": -0.09, "r²SCAN+rVV10": -0.06, "optB88-vdW": -0.09, "BEEF-vdW": 0.02}, {"member": "R–SH → RS* + H*", "note": "Protons have made water of 1 of the face's own O in each cell, which stays in the layer. One of the face's O has moved by 3.1 Å under the layer, and the values include that change of the face.", "rev-vdW-DF2": -0.31, "r²SCAN+rVV10": -0.3, "optB88-vdW": -0.32, "BEEF-vdW": -0.22}], "agreement": {"margin": 0.3, "all methods": {"on_each_member's_sign": {"agree": 1, "disagree": 0, "too_close_to_tell": 2}, "on_each_pair's_order": {"agree": 1, "disagree": 0, "too_close_to_tell": 2}}, "r²SCAN+rVV10 against rev-vdW-DF2": {"on_each_member's_sign": {"agree": 1, "disagree": 0, "too_close_to_tell": 2}, "on_each_pair's_order": {"agree": 1, "disagree": 0, "too_close_to_tell": 2}, "mean_difference": 0.0, "mean_absolute_difference_as_percent_of_the_mean_size": 8.6, "mean_absolute_difference_in_changes_between_members_as_percent_of_their_mean_size": null}, "optB88-vdW against rev-vdW-DF2": {"on_each_member's_sign": {"agree": 2, "disagree": 0, "too_close_to_tell": 1}, "on_each_pair's_order": {"agree": 1, "disagree": 0, "too_close_to_tell": 2}, "mean_difference": -0.00333, "mean_absolute_difference_as_percent_of_the_mean_size": 1.1, "mean_absolute_difference_in_changes_between_members_as_percent_of_their_mean_size": null}, "BEEF-vdW against rev-vdW-DF2": {"on_each_member's_sign": {"agree": 1, "disagree": 0, "too_close_to_tell": 2}, "on_each_pair's_order": {"agree": 1, "disagree": 0, "too_close_to_tell": 2}, "mean_difference": 0.0867, "mean_absolute_difference_as_percent_of_the_mean_size": 28.0, "mean_absolute_difference_in_changes_between_members_as_percent_of_their_mean_size": null}}}]}